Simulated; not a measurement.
{"series": "Local modes of B_Si–O_N(0) across hosts", "what_changes": "the host", "about": "These values are gathered from the members' own records, and the series may have further members that aren't given here. A pair of members is compared in the methods that have both. The methods disagree on it if two put it in opposite orders, each by more than any stated margin, and it's otherwise too close to tell if one is within that margin. Signs are counted likewise. A percentage is null where the mean size is within the margin. Agreement between methods doesn't show that they're right.", "quantities": [{"quantity": "the harmonic wavenumber of the highest local vibrational mode of the defect's light atoms and their neighbours, in cm⁻¹", "methods_and_checks": ["Plane-wave PAW DFT in VASP, by finite displacements, in cells of 64 to 224 sites. Each method relaxes the defect itself, on one fixed lattice. A mode counts as local only outside the host's phonon bands, so a defect with none may still vibrate faster than one whose mode lies in a gap between them. Another method's value is for the mode that is highest in r²SCAN, though it may not be that method's own highest. It's r²SCAN's value times their ratio, which may be from a smaller cell or fewer k-points. A small v is a vacancy. For modes of heavier atoms, r²SCAN passed a check against 45 measured lines in semiconductors, with none in an oxide. It found no mode for one. Its harmonic values of the rest were 2.0% off on average and 9% at worst, and its changes between defects in one host were 8% off, with the right sign in 269 of the 270 that were over 3%. HSE06 was about 2% off, and PBEsol and RPBE 3 to 4% too low."], "members": [{"member": "orthorhombic Si₂N₂O", "note": "In r²SCAN it lies 2% above the host's phonon bands, but so near them that the longest longitudinal optical waves, which the cell lacks, may reach it. The light atom with the largest share is B (45%), which is nearest to O at 1.38 Å and N at 1.48 Å.", "r²SCAN": 1235.0, "HSE06": 1259.0, "PBEsol": 1231.0, "RPBE": 1210.0}, {"member": "β-Si₃N₄", "note": "In r²SCAN it lies 4% above the host's phonon bands, but so near them that the longest longitudinal optical waves, which the cell lacks, may reach it. The light atom with the largest share is B (46%), which is nearest to N at 1.47 Å and N at 1.51 Å.", "r²SCAN": 1162.0, "HSE06": 1179.0, "PBEsol": 1161.0, "RPBE": 1164.0}], "agreement": {"margin": 10.0, "all methods": {"on_each_member's_sign": {"agree": 2, "disagree": 0}, "on_each_pair's_order": {"agree": 1, "disagree": 0}}, "HSE06 against r²SCAN": {"on_each_member's_sign": {"agree": 2, "disagree": 0}, "on_each_pair's_order": {"agree": 1, "disagree": 0}, "mean_difference": 20.5, "mean_absolute_difference_as_percent_of_the_mean_size": 1.7, "mean_absolute_difference_in_changes_between_members_as_percent_of_their_mean_size": 9.6}, "PBEsol against r²SCAN": {"on_each_member's_sign": {"agree": 2, "disagree": 0}, "on_each_pair's_order": {"agree": 1, "disagree": 0}, "mean_difference": -2.5, "mean_absolute_difference_as_percent_of_the_mean_size": 0.2, "mean_absolute_difference_in_changes_between_members_as_percent_of_their_mean_size": 4.1}, "RPBE against r²SCAN": {"on_each_member's_sign": {"agree": 2, "disagree": 0}, "on_each_pair's_order": {"agree": 1, "disagree": 0}, "mean_difference": -11.5, "mean_absolute_difference_as_percent_of_the_mean_size": 1.1, "mean_absolute_difference_in_changes_between_members_as_percent_of_their_mean_size": 37.0}}}]}